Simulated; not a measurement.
{"material": "P6₃/mmc Tl(10-10) on I4/mmm SnF₄(001)", "family": "metals on semiconductors and insulators", "design": {"substrate": "SnF4", "film": "Tl", "fit": 1}, "method": "One abrupt interface between two stoichiometric slabs in vacuum, at 0 K, with the film strained to the substrate. Indices are on the axes of each space group's standard setting. Each crystal was relaxed beforehand in r²SCAN+rVV10 in VASP. The learned potential PET-MAD ranked its faces and endings, and with D3 chose the arrangement, and but for magnetic metals and some other magnets set the film's thinning and inner displacements and each slab's far face, which DFT holds as they are. r²SCAN+rVV10 in our DFT code (PAW, 480 eV, dipole correction) relaxed up to 6 Å on each side of the interface, and the same atoms of each slab alone, for up to three pairs of endings. The values are those of the pair with the highest work of separation less the cost of its two cuts, which is the potential's less what the bare slabs gain in DFT. Band edges are those of the unstrained bulk crystals in HSE06, plus any spin–orbit shift from r²SCAN in VASP, lined up by the atoms' potentials in each slab's middle, and followed to the interface along any field there.", "check_against_measurements": {"summary": "The barriers were compared with published measurements on 249 pairs, whatever face was measured and with a pair's two barriers related by its measured gap, and were 0.45 eV off for electrons and 0.53 for holes (root mean square), with the largest misses on wide gaps. Their differences between two substrates under one metal beat predicting none, though for electrons only narrowly without the gaps of over 5 eV, but those between two metals on one substrate didn't: they were 0.44 eV off against 0.38, though 70% of those measured at 0.2 eV or more had the right sign. The works were compared with those of 62 pairs, mostly from liquid drops on ceramics or glass and then raised by 28% (the median by which the solid metals' calculated surface energies exceed their liquids' measured surface tensions), and were 0.76 J/m² too high on average, most of all on nitrides, SiC and diamond, and their differences were worse than predicting none (1.04 against 0.54 J/m²). The dipole is unchecked. Where two metals' barriers were calculated to differ by 0.65 eV or more, the measured difference was typically a third of that, so a ranking of metals is the calculation's, and may not hold in real contacts. The 25 electron barriers that were calculated at 0.6 eV or less, with 1.5 eV or more for holes, were 0.5 eV too low on average. About a fifth of the library was added after this comparison: most of its magnets, ordered alloys and semimetals, every crystal of over 24 atoms, and those with Pr, Nd or a noble gas. Eleven electron barriers with those metals, seven of them Cr's, were then 0.77 eV off, or 0.43 without Cr on BN, which was 2.2 eV too low. Three more were stopped unfinished.", "properties": {"electron barrier": {"bar": "missed, with an error in a change of substrate of 0.63 eV, against a bar of 0.40 and 1.31 for predicting no change", "least_change_taken_as_resolved": "0.65 eV"}, "hole barrier": {"bar": "missed, with an error in a change of substrate of 0.80 eV, against a bar of 0.40 and 1.71 for predicting no change", "least_change_taken_as_resolved": "0.8 eV"}}, "failed": {"a barrier's change between two metals on one substrate": "an error of 0.44 eV, against a bar of 0.40 and 0.38 for predicting no change", "work of separation": "an error in a change of 1.04 J/m², against a bar of 0.45 and 0.54 for predicting no change"}}, "known_limit": "Against measurements of liquid metals on crystals with a gap, this method's works of separation did worse than predicting no change. They are those of ideal, clean faces, and can be many times the measured ones, above all on diamond, SiC and nitrides. Our DFT code often warns that a k-mesh, which is shifted off Γ, lacks the crystal's symmetry. For 107 bulk crystals with that warning, the HSE06 gaps were within 0.1 eV of VASP's. Its effect on the slabs is untested.", "warnings": ["Nothing tests how far the two crystals would react in time, or whether this interface could be grown. Other faces, endings or oxygen contents can give very different values."], "caution": "Some of these results are doubtful; see the notes after them.", "substrate": {"formula": "SnF4", "space_group": "I4/mmm", "lattice_lengths_A": [4.065, 4.065, 7.606], "face": "(001)", "cells_in_the_ending": 1, "outer_planes_before_relaxing": "F, SnF₂ at 1.9 Å", "on_the_relaxed_bare_face": "each element's outermost atom lies at a depth of 0.0 Å for F and 1.9 Å for Sn", "hse06_gap_eV": 5.54, "r2scan_rvv10_gap_without_spin_orbit_coupling_eV": 4.07, "spin_orbit_coupling_included": true, "bare_ionisation_energy_eV": 12.5, "bare_electron_affinity_eV": 6.96}, "film": {"formula": "Tl", "space_group": "P6_3/mmc", "lattice_lengths_A": [3.499, 3.499, 5.533], "face": "(10-10)", "cells_in_the_ending": 1, "outer_planes_before_relaxing": "Tl, Tl at 1.0 Å", "note": "The lattice lengths are the unstrained crystal's, and the bare levels the strained film's.", "bare_work_function_eV": 3.68}, "fit": "5 cells of Tl(10-10) on 6 of SnF₄(001), with [2-423] along [120], in 99.1 Å² and 190 atoms; the film is strained by +3.9% and −1.4% in the plane and −2.1% along its normal", "values": {"electron_barrier_eV": -0.01, "hole_barrier_eV": 5.55, "work_of_separation_J_per_m2": 0.54, "shortest_distance_across_A": 2.49, "interface_dipole_eV": -3.27}, "standard_errors": {"electron_barrier_eV": 0.2, "hole_barrier_eV": 0.2, "interface_dipole_eV": 0.2}, "definitions": {"electron_barrier_eV": "The substrate's conduction edge less the Fermi level.", "hole_barrier_eV": "The Fermi level less the substrate's valence edge.", "work_of_separation_J_per_m2": "The energy to part the interface into two relaxed slabs, with the film still strained.", "shortest_distance_across_A": "The shortest distance between an atom of the substrate and one of the film.", "interface_dipole_eV": "How far joining raises the film's levels against the substrate's, from where a common vacuum level puts them.", "standard_errors": "Rough allowances for tied endings, a field in a slab, charge in r²SCAN's bands or a semimetal's gap on the k-mesh. They aren't statistical, and leave out the method's own error."}, "search": ["the learned potential PET-MAD, with D3's dispersion, relaxed 32 placings, and has a work of separation of 0.76 J/m² for this one", "SnF₄ ends, before relaxing and in one cell of its face, in F, SnF₂ at 1.9 Å", "Tl ends, before relaxing and in one cell of its face, in Tl, Tl at 1.0 Å"], "other_endings": [], "bonding": "shortest distance across 2.49 Å (Tl–F, the film's atom first); contacts within 1.17 times their covalent radii and 0.7 Å of both atoms' shortest: none", "structure": {"cell_A": [[4.065, 8.129, 0.0], [-8.129, 8.129, 0.0], [0.0, 0.0, 44.8]], "symbols": "F Sn F F F F Sn F F F F Sn F F F F Sn F F F F Sn F F F F Sn F F F F Sn F F F F Sn F F F F Sn F F F F Sn F F F F Sn F F F F Sn F F F F Sn F F F F Sn F F F F Sn F F F F Sn F F F F Sn F F F F Sn F F F F Sn F F F F Sn F F F F Sn F F F F Sn F F F F Sn F F F F Sn F F F F Sn F F F F Sn F F F F Sn F F F F Sn F F F F Sn F F F F Sn F F F Tl Tl Tl Tl Tl Tl Tl Tl Tl Tl Tl Tl Tl Tl Tl Tl Tl Tl Tl Tl Tl Tl Tl Tl Tl Tl Tl Tl Tl Tl Tl Tl Tl Tl Tl Tl Tl Tl Tl Tl", "substrate_atoms": 150, "positions_from_the_learned_potential_A": [[-0.01, 12.19, 7.02], [-0.0, 12.19, 8.9], [-4.07, 6.09, 8.88], [-2.04, 4.06, 8.88], [-0.0, 8.13, 10.79], [-2.03, 6.1, 10.92], [-2.03, 6.1, 12.81], [-2.03, 4.06, 12.81], [-4.06, 6.1, 12.81], [-2.03, 6.1, 14.71], [-4.06, 4.06, 14.72], [-0.0, 12.19, 16.62], [-4.06, 6.1, 16.62], [-2.03, 4.06, 16.62], [-0.0, 8.13, 18.52], [-2.03, 6.1, 18.52], [-2.03, 6.1, 20.42], [-2.03, 4.06, 20.42], [-4.06, 6.1, 20.42], [-2.04, 6.09, 22.35], [0.01, 12.18, 22.26], [-4.04, 4.07, 24.14], [-4.06, 6.09, 24.32], [-2.01, 4.08, 24.36], [-0.0, 8.17, 26.15], [-4.08, 8.13, 7.02], [-4.07, 8.13, 8.9], [-4.07, 10.16, 8.88], [-2.04, 8.13, 8.88], [-0.0, 12.2, 10.79], [-2.03, 10.16, 10.92], [-2.03, 10.16, 12.81], [-2.03, 8.13, 12.81], [-4.06, 10.16, 12.81], [-2.03, 10.16, 14.71], [-4.06, 8.13, 14.72], [-4.06, 8.13, 16.62], [-4.06, 10.16, 16.62], [-2.03, 8.13, 16.62], [-0.0, 12.19, 18.52], [-2.03, 10.16, 18.52], [-2.03, 10.16, 20.42], [-2.03, 8.13, 20.42], [-4.06, 10.16, 20.42], [-2.04, 10.17, 22.35], [-4.07, 8.14, 22.29], [-4.06, 8.13, 24.17], [-4.06, 10.16, 24.43], [-2.03, 8.12, 24.37], [-4.01, 4.1, 26.09], [-4.08, 12.19, 7.02], [-4.07, 12.19, 8.9], [-4.07, 14.22, 8.88], [-2.04, 12.19, 8.88], [-4.07, 8.13, 10.79], [-2.03, 14.23, 10.92], [-6.1, 6.1, 12.81], [-2.03, 12.19, 12.81], [-4.06, 14.23, 12.81], [-2.03, 14.23, 14.71], [-4.06, 12.19, 14.72], [-4.06, 12.19, 16.62], [-4.06, 14.23, 16.62], [-2.03, 12.19, 16.62], [-4.06, 8.13, 18.52], [-6.1, 6.1, 18.52], [-6.1, 6.1, 20.42], [-2.03, 12.19, 20.42], [-4.06, 14.23, 20.42], [-6.1, 6.1, 22.34], [-4.06, 12.18, 22.34], [-4.04, 12.2, 24.22], [-4.05, 14.23, 24.37], [-2.0, 12.17, 24.38], [-4.05, 8.06, 26.12], [4.05, 8.13, 7.02], [4.06, 8.13, 8.9], [-0.0, 2.03, 8.88], [-6.1, 8.13, 8.88], [-4.07, 12.2, 10.79], [-6.1, 10.16, 10.92], [-6.1, 10.16, 12.81], [-6.1, 8.13, 12.81], [0.0, 2.03, 12.81], [-6.1, 10.16, 14.71], [-8.13, 8.13, 14.72], [0.0, 0.0, 16.62], [0.0, 2.03, 16.62], [-6.1, 8.13, 16.62], [-4.06, 12.19, 18.52], [-6.1, 10.16, 18.52], [-6.1, 10.16, 20.42], [-6.1, 8.13, 20.42], [0.0, 2.03, 20.42], [-6.1, 10.16, 22.34], [4.05, 8.13, 22.27], [-8.12, 8.13, 24.15], [0.01, 2.04, 24.35], [-6.09, 8.13, 24.35], [-4.01, 12.2, 26.17], [-0.01, 4.07, 7.02], [-0.0, 4.06, 8.9], [-0.0, 6.09, 8.88], [2.03, 4.06, 8.88], [4.06, 8.13, 10.79], [2.03, 6.1, 10.92], [2.03, 6.1, 12.81], [2.03, 4.06, 12.81], [-0.0, 6.1, 12.81], [2.03, 6.1, 14.71], [0.0, 4.06, 14.72], [0.0, 4.06, 16.62], [-0.0, 6.1, 16.62], [2.03, 4.06, 16.62], [4.06, 8.13, 18.52], [2.03, 6.1, 18.52], [2.03, 6.1, 20.42], [2.03, 4.06, 20.42], [-0.0, 6.1, 20.42], [2.03, 6.1, 22.34], [0.02, 4.08, 22.31], [0.03, 4.07, 24.19], [0.02, 6.1, 24.41], [-6.08, 12.2, 24.42], [0.01, 0.02, 26.1], [-0.01, 8.13, 7.02], [-0.0, 8.13, 8.9], [-0.0, 10.16, 8.88], [2.03, 8.13, 8.88], [-0.0, 4.07, 10.79], [2.03, 10.16, 10.92], [2.03, 10.16, 12.81], [2.03, 8.13, 12.81], [0.0, 10.16, 12.81], [2.03, 10.16, 14.71], [0.0, 8.13, 14.72], [0.0, 8.13, 16.62], [0.0, 10.16, 16.62], [2.03, 8.13, 16.62], [-0.0, 4.06, 18.52], [-2.03, 2.03, 18.52], [2.03, 10.16, 20.42], [2.03, 8.13, 20.42], [0.0, 10.16, 20.42], [-2.03, 2.04, 22.35], [-0.01, 8.13, 22.32], [0.0, 8.14, 24.2], [0.02, 10.17, 24.38], [2.04, 8.13, 24.38], [-0.02, 4.07, 26.14], [-0.07, 8.58, 37.78], [2.77, 6.95, 37.03], [-1.7, 7.77, 34.82], [1.15, 6.14, 34.07], [-0.08, 8.63, 31.83], [2.7, 6.99, 31.29], [-1.67, 7.84, 28.79], [1.2, 6.29, 28.01], [-2.51, 13.45, 37.78], [0.33, 11.83, 37.03], [-4.14, 12.64, 34.82], [-1.29, 11.02, 34.07], [-2.5, 13.49, 31.88], [-3.72, 3.74, 31.19], [-4.16, 12.77, 28.9], [-1.37, 11.09, 28.2], [-0.88, 2.07, 37.78], [-6.17, 8.57, 37.03], [1.56, 9.39, 34.82], [-3.73, 15.9, 34.07], [-0.86, 2.13, 31.87], [-6.1, 8.61, 31.34], [1.54, 9.54, 28.89], [-7.78, 7.89, 28.6], [-3.32, 6.95, 37.78], [-0.48, 5.32, 37.03], [-4.95, 6.14, 34.82], [-2.1, 4.52, 34.07], [-3.25, 6.95, 31.85], [-0.43, 5.37, 31.13], [-4.95, 6.21, 28.9], [-2.11, 4.61, 28.15], [-5.76, 11.83, 37.78], [-2.92, 10.2, 37.03], [0.74, 2.89, 34.82], [-4.54, 9.39, 34.07], [-5.74, 11.86, 31.88], [-2.9, 10.24, 31.24], [0.75, 3.02, 28.86], [-4.57, 9.49, 28.31]], "relaxed_positions_A": [[-0.01, 12.19, 7.02], [-0.0, 12.19, 8.9], [-4.07, 6.09, 8.88], [-2.04, 4.06, 8.88], [-0.0, 8.13, 10.79], [-2.03, 6.1, 10.92], [-2.03, 6.1, 12.81], [-2.03, 4.06, 12.81], [-4.06, 6.1, 12.81], [-2.03, 6.1, 14.71], [-4.06, 4.06, 14.72], [0.0, 12.19, 16.62], [-4.06, 6.1, 16.62], [-2.03, 4.06, 16.62], [0.0, 8.13, 18.52], [-2.03, 6.1, 18.52], [-2.03, 6.1, 20.42], [-2.03, 4.06, 20.42], [-4.06, 6.1, 20.42], [-2.03, 6.09, 22.33], [0.0, 12.17, 22.23], [-4.04, 4.06, 24.13], [-4.06, 6.09, 24.26], [-2.01, 4.07, 24.33], [0.0, 8.15, 26.17], [-4.08, 8.13, 7.02], [-4.07, 8.13, 8.9], [-4.07, 10.16, 8.88], [-2.04, 8.13, 8.88], [-0.0, 12.2, 10.79], [-2.03, 10.16, 10.92], [-2.03, 10.16, 12.81], [-2.03, 8.13, 12.81], [-4.06, 10.16, 12.81], [-2.03, 10.16, 14.71], [-4.06, 8.13, 14.72], [-4.06, 8.13, 16.62], [-4.06, 10.16, 16.62], [-2.03, 8.13, 16.62], [0.0, 12.19, 18.52], [-2.03, 10.16, 18.52], [-2.03, 10.16, 20.42], [-2.03, 8.13, 20.42], [-4.06, 10.16, 20.42], [-2.03, 10.16, 22.33], [-4.06, 8.16, 22.27], [-4.07, 8.12, 24.17], [-4.07, 10.15, 24.42], [-2.03, 8.14, 24.36], [-4.01, 4.12, 26.1], [-4.08, 12.19, 7.02], [-4.07, 12.19, 8.9], [-4.07, 14.22, 8.88], [-2.04, 12.19, 8.88], [-4.07, 8.13, 10.79], [-2.03, 14.23, 10.92], [-6.1, 6.1, 12.81], [-2.03, 12.19, 12.81], [-4.06, 14.23, 12.81], [-2.03, 14.23, 14.71], [-4.06, 12.19, 14.72], [-4.06, 12.19, 16.62], [-4.06, 14.23, 16.62], [-2.03, 12.19, 16.62], [-4.06, 8.13, 18.52], [-6.1, 6.1, 18.52], [-6.1, 6.1, 20.42], [-2.03, 12.19, 20.42], [-4.06, 14.23, 20.42], [-6.1, 6.1, 22.33], [-4.06, 12.17, 22.33], [-4.04, 12.19, 24.24], [-4.05, 14.22, 24.35], [-2.01, 12.17, 24.36], [-4.06, 8.01, 26.13], [4.05, 8.13, 7.02], [4.06, 8.13, 8.9], [-0.0, 2.03, 8.88], [-6.1, 8.13, 8.88], [-4.07, 12.2, 10.79], [-6.1, 10.16, 10.92], [-6.1, 10.16, 12.81], [-6.1, 8.13, 12.81], [0.0, 2.03, 12.81], [-6.1, 10.16, 14.71], [-8.13, 8.13, 14.72], [0.0, 0.0, 16.62], [0.0, 2.03, 16.62], [-6.1, 8.13, 16.62], [-4.06, 12.19, 18.52], [-6.1, 10.16, 18.52], [-6.1, 10.16, 20.42], [-6.1, 8.13, 20.42], [0.0, 2.03, 20.42], [-6.1, 10.16, 22.33], [4.06, 8.12, 22.22], [-8.13, 8.13, 24.12], [0.01, 2.04, 24.3], [-6.1, 8.14, 24.33], [-4.01, 12.19, 26.19], [-0.01, 4.07, 7.02], [-0.0, 4.06, 8.9], [-0.0, 6.09, 8.88], [2.03, 4.06, 8.88], [4.06, 8.13, 10.79], [2.03, 6.1, 10.92], [2.03, 6.1, 12.81], [2.03, 4.06, 12.81], [0.0, 6.1, 12.81], [2.03, 6.1, 14.71], [0.0, 4.06, 14.72], [0.0, 4.06, 16.62], [0.0, 6.1, 16.62], [2.03, 4.06, 16.62], [4.06, 8.13, 18.52], [2.03, 6.1, 18.52], [2.03, 6.1, 20.42], [2.03, 4.06, 20.42], [0.0, 6.1, 20.42], [2.04, 6.1, 22.33], [0.02, 4.09, 22.28], [0.02, 4.06, 24.19], [0.01, 6.1, 24.4], [-6.08, 12.21, 24.4], [-0.05, 0.04, 26.08], [-0.01, 8.13, 7.02], [-0.0, 8.13, 8.9], [-0.0, 10.16, 8.88], [2.03, 8.13, 8.88], [-0.0, 4.07, 10.79], [2.03, 10.16, 10.92], [2.03, 10.16, 12.81], [2.03, 8.13, 12.81], [0.0, 10.16, 12.81], [2.03, 10.16, 14.71], [0.0, 8.13, 14.72], [0.0, 8.13, 16.62], [0.0, 10.16, 16.62], [2.03, 8.13, 16.62], [0.0, 4.06, 18.52], [-2.03, 2.03, 18.52], [2.03, 10.16, 20.42], [2.03, 8.13, 20.42], [0.0, 10.16, 20.42], [-2.03, 2.04, 22.33], [-0.01, 8.12, 22.3], [-0.0, 8.13, 24.21], [0.01, 10.17, 24.37], [2.03, 8.11, 24.32], [-0.0, 4.04, 26.15], [-0.06, 8.64, 37.7], [2.78, 7.01, 36.95], [-1.68, 7.83, 34.74], [1.16, 6.21, 33.99], [-0.09, 8.66, 31.89], [2.7, 7.0, 31.17], [-1.66, 7.82, 28.91], [1.21, 6.24, 27.92], [-2.5, 13.52, 37.7], [0.34, 11.89, 36.95], [-4.12, 12.71, 34.74], [-1.28, 11.08, 33.99], [-2.51, 13.54, 31.91], [-3.73, 3.76, 31.1], [-4.14, 12.76, 28.99], [-1.38, 11.09, 28.09], [-0.87, 2.14, 37.7], [-6.16, 8.64, 36.95], [1.57, 9.46, 34.74], [-3.72, 15.96, 33.99], [-0.88, 2.12, 31.89], [-6.1, 8.66, 31.23], [1.53, 9.5, 28.96], [-7.75, 7.86, 28.51], [-3.31, 7.01, 37.7], [-0.47, 5.39, 36.95], [-4.94, 6.2, 34.74], [-2.09, 4.58, 33.99], [-3.28, 7.01, 31.89], [-0.45, 5.41, 31.07], [-4.91, 6.19, 28.98], [-2.09, 4.6, 28.05], [-5.75, 11.89, 37.7], [-2.91, 10.26, 36.95], [0.75, 2.95, 34.74], [-4.53, 9.46, 33.99], [-5.75, 11.88, 31.91], [-2.9, 10.27, 31.13], [0.72, 3.0, 28.98], [-4.58, 9.51, 28.22]], "largest_force_eV_per_A": 0.019}, "notes_on_the_results": {"warnings": ["The Fermi level has reached r²SCAN's own conduction band, whose carriers hold it back, so the barriers are less sure. The edges are read just behind the relaxed atoms.", "A negative barrier's size isn't reliable, since the edges were corrected after the charge had settled, and the k-mesh misses the band's extremum. It means that there is little or no barrier, and that the other is about the gap."]}, "run_times": ["structure search with the learned potential PET-MAD and D3 (190 atoms): 872 s on 16 vCPUs (AMD EPYC).", "r²SCAN+rVV10 potentials and edges of a bulk crystal in our DFT code (5 atoms): 5 s on 16 vCPUs (AMD EPYC).", "HSE06 band edges of a bulk crystal in our DFT code (5 atoms): 6 s on 16 vCPUs (AMD EPYC).", "r²SCAN+rVV10 relaxation of a slab in our DFT code, 3 runs (40 to 190 atoms): 35 to 415 s each on 16 vCPUs (AMD EPYC).", "r²SCAN+rVV10 single point of a slab in our DFT code (190 atoms): 427 s on 60 vCPUs (Intel Xeon).", "r²SCAN+rVV10 single point of a slab in our DFT code, 2 runs (40 to 150 atoms): 29 to 206 s each on 16 vCPUs (AMD EPYC)."]}